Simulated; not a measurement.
{"formula": "La3Ru2In2", "space_group": "Pnma", "property": "plasma frequency and Fermi velocity", "method": {"name": "r²SCAN", "program": "The DFT code and BoltzTraP2 26.3.1", "known_error": "In our tests on 28 metals, its plasma frequencies missed the measured ones by 13% in the median and were mostly too high, most of all in the magnets Fe and FeSn, at 1.7 and 2.6 times the measured."}, "notes": ["BoltzTraP2 interpolated the bands from 1008 irreducible k-points. The sums over the Fermi surface are at 300 K, without spin–orbit coupling. The plasma frequency is Drude's, unscreened. All electrons are taken to have one mean free path λ, which isn't calculated. Correlations that make electrons heavier are left out."], "structure": {"cell": {"a": 17.641, "b": 5.013, "c": 7.885}, "sites": [["La", "4c", 0.0758, 0.25, 0.0237], ["La", "4c", 0.141, 0.25, 0.47], ["La", "4c", 0.3293, 0.25, 0.2816], ["Ru", "4c", 0.2107, 0.25, 0.0322], ["Ru", "4c", 0.4608, 0.25, 0.2108], ["In", "4c", 0.3003, 0.25, 0.717], ["In", "4c", 0.4723, 0.25, 0.8435]], "relaxed_in": "r²SCAN", "starting_structure": "a guess, made by putting other elements into another crystal's structure, and relaxing or resizing it with learned potentials"}, "values": {"plasma_frequency_eV": 1.78, "rms_fermi_velocity_1e5_m_per_s": 2.42, "resistivity_times_mean_free_path_1e-16_ohm_m2": 40.0, "lowest_plasma_frequency_eV": 1.15, "highest_plasma_frequency_eV": 2.44, "resistivity_times_mean_free_path_along_best_axis_1e-16_ohm_m2": 22.9, "resistivity_times_mean_free_path_along_worst_axis_1e-16_ohm_m2": 85.8}, "ground_state": {"method": "r²SCAN", "program": "dft", "energy_above_hull_meV_per_atom": 3, "magnetic_order": "none"}, "notes_on_the_results": {"notes": ["The plasma frequency is 2.44 eV along b, 1.50 along a and 1.15 along c, with a root mean square of 1.78. On their own k-mesh, these sums have 0.52 states per eV and atom at the Fermi level.", "The resistivity times λ is 22.9 × 10⁻¹⁶ Ω m² along b, 50.9 along a and 85.8 along c, with a harmonic mean of 40.0."]}, "run_times": {"this_property": ["r²SCAN single point with band energies, 10 runs (28 atoms, 72 k-points): from 38 s (bands at 32 k-points) to 6.1 min (bands at 320 k-points) on 16 vCPUs (Intel Xeon), summing to 31 min.", "BoltzTraP2, band interpolation and Boltzmann transport, 5 runs (28 atoms): from 3 s (13 bands, 32 irreducible k-points) to 12 s (14 bands, 1,008 irreducible k-points) on 4 vCPUs (AMD EPYC), summing to 29 s.", "Together these used 8.2 vCPU-hours."]}}